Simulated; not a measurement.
{"material": "amorphous As₅₈Se₄₂", "family": "chalcogenide glasses", "design": {"Ge": 0, "As": 58, "Sb": 0, "Si": 0, "Ga": 0, "chalcogens": {"Se": 100}}, "nominal_atomic_percent": {"As": 58, "Se": 42.0}, "method": "One small cell of this glass, which a learned potential quenched from the melt. r²SCAN-D3 in the DFT code relaxed the atoms without spin, in a cell whose volume the potential had set, and HSE06 was run on the result. A gap lies between a cell's highest filled and lowest empty levels at Γ. The gap without tail states leaves about four orbitals per hundred atoms out of each band. The formation energy is from the elements' crystals, with no correction. The quench is many orders of magnitude faster than any real melt's, and the glass has no hydrogen or pores, so a deposited film may be denser or lighter. This composition may crystallise or unmix when it is really melted. In tests r²SCAN-D3 lowered the potential's resting cells by 20 to 75 meV/atom, so the potential's structures are approximate.", "check_against_measurements": "None of these values has been checked against measurements.", "atoms_in_the_cell": {"As": 46, "Se": 33}, "shows_crystalline_order": false, "formation_energy_ev_per_atom": 0.023, "r2scan_gap_ev": 1.032, "r2scan_gap_without_tail_states_ev": 1.466, "hse06_gap_ev": 1.473, "hse06_gap_without_tail_states_ev": 1.91, "relaxation": {"converged": true, "steps": 20, "energy_change_ev": -2.126, "largest_force_left_ev_per_angstrom": 0.028}, "structure_from_the_learned_potential": {"cubic_cell_side_angstrom": 13.262, "positions_angstrom": {"As": [[11.543, 5.233, 2.448], [10.598, 10.376, 9.209], [5.393, 7.105, 0.634], [3.32, 4.179, 9.537], [12.593, 7.641, 7.389], [3.782, 12.278, 1.01], [2.932, 8.849, 7.58], [1.017, 8.83, 5.978], [0.583, 0.407, 2.306], [7.196, 2.511, 4.968], [6.248, 9.423, 0.52], [9.398, 13.256, 8.009], [11.551, 10.597, 12.473], [12.786, 5.158, 10.263], [9.146, 3.345, 6.257], [9.11, 4.525, 10.793], [2.334, 0.962, 0.56], [8.371, 9.174, 3.254], [5.626, 3.581, 6.57], [3.57, 12.533, 8.533], [0.675, 5.638, 1.948], [3.459, 3.511, 3.342], [10.546, 0.271, 0.863], [11.513, 7.353, 3.735], [1.975, 11.886, 4.933], [8.436, 2.261, 8.388], [7.468, 12.0, 7.06], [10.279, 1.044, 11.749], [3.776, 5.977, 3.506], [8.265, 6.78, 11.469], [7.276, 6.256, 4.739], [2.664, 7.44, 11.357], [6.016, 1.707, 8.159], [10.989, 6.283, 0.275], [8.61, 6.511, 0.821], [7.202, 12.93, 1.388], [1.922, 2.179, 10.169], [1.617, 4.957, 4.142], [0.477, 11.12, 6.768], [10.613, 11.112, 5.367], [8.353, 10.014, 10.297], [4.13, 12.251, 6.107], [5.859, 6.169, 11.599], [0.72, 10.895, 13.067], [1.859, 10.749, 8.779], [6.45, 0.942, 12.653]], "Se": [[10.665, 5.336, 9.115], [3.176, 8.023, 0.398], [0.112, 11.283, 2.125], [5.176, 0.356, 2.493], [5.307, 2.876, 10.157], [2.035, 1.051, 8.05], [0.941, 13.147, 12.21], [6.556, 11.139, 9.101], [8.713, 8.964, 0.77], [4.869, 12.478, 12.109], [11.731, 8.906, 10.773], [8.712, 1.458, 1.875], [4.467, 9.88, 6.012], [12.967, 2.865, 9.577], [8.175, 7.892, 9.214], [1.062, 0.828, 4.658], [10.366, 0.237, 5.846], [12.066, 6.016, 5.665], [0.337, 7.927, 2.627], [10.606, 4.087, 12.632], [2.866, 5.027, 11.747], [4.83, 7.962, 10.407], [0.904, 6.21, 8.527], [9.545, 11.251, 3.212], [11.441, 12.243, 10.689], [12.117, 1.942, 1.618], [8.181, 0.033, 11.257], [7.28, 4.285, 3.356], [3.713, 2.586, 5.547], [4.932, 6.434, 5.541], [8.171, 5.477, 6.861], [6.041, 9.722, 2.905], [8.758, 10.036, 6.485]]}}, "structure_relaxed_by_dft": {"cubic_cell_side_angstrom": 13.262, "positions_angstrom": {"As": [[11.345, 4.862, 2.535], [10.449, 10.606, 9.579], [5.478, 7.024, 0.707], [3.231, 4.026, 9.304], [12.485, 7.696, 7.268], [4.19, 12.416, 1.168], [2.95, 8.749, 7.627], [1.069, 8.748, 5.981], [0.446, 13.036, 2.02], [7.127, 2.5, 4.996], [6.248, 9.344, 0.447], [9.469, 0.072, 8.094], [11.706, 10.812, 12.802], [12.671, 5.172, 10.212], [9.025, 3.42, 6.234], [8.992, 4.889, 10.595], [2.318, 0.748, 0.725], [8.386, 9.359, 3.283], [5.504, 3.448, 6.579], [3.402, 12.46, 8.573], [0.497, 5.245, 2.006], [3.228, 3.263, 3.413], [10.822, 0.729, 0.841], [11.357, 7.227, 3.569], [1.95, 11.762, 4.967], [8.429, 2.34, 8.4], [7.508, 12.178, 7.136], [10.451, 1.234, 11.655], [3.491, 5.728, 3.478], [8.358, 7.102, 11.536], [6.903, 6.297, 4.766], [2.842, 7.365, 11.123], [6.011, 1.628, 8.173], [10.743, 6.071, 0.496], [8.509, 6.441, 1.371], [7.522, 0.012, 1.357], [1.737, 2.164, 10.096], [1.401, 4.695, 4.244], [0.414, 11.026, 6.756], [10.615, 11.186, 5.329], [8.166, 10.258, 10.53], [4.041, 12.263, 6.181], [6.088, 6.103, 11.757], [0.941, 10.483, 12.972], [1.808, 10.624, 8.733], [6.707, 1.307, 12.725]], "Se": [[10.66, 5.523, 8.954], [3.273, 7.933, 0.166], [1.322, 10.718, 2.052], [5.534, 0.605, 2.581], [5.23, 2.881, 10.09], [1.671, 0.787, 8.129], [1.654, 12.68, 12.129], [6.536, 11.358, 9.159], [8.702, 8.801, 0.888], [5.101, 12.868, 12.205], [11.426, 9.038, 11.171], [8.989, 1.849, 1.946], [4.494, 9.918, 6.152], [12.858, 2.944, 9.321], [8.313, 8.18, 9.317], [0.862, 0.534, 4.28], [10.459, 0.284, 5.918], [11.861, 6.04, 5.6], [0.215, 7.603, 2.45], [10.416, 4.086, 12.357], [2.709, 4.941, 11.48], [5.021, 7.586, 10.196], [0.754, 6.322, 8.495], [9.564, 11.445, 3.157], [11.7, 12.405, 10.914], [12.458, 2.373, 1.103], [8.295, 0.225, 11.229], [7.051, 4.311, 3.422], [3.494, 2.459, 5.678], [4.542, 6.29, 5.552], [8.029, 5.602, 6.782], [6.064, 9.997, 2.762], [8.781, 10.198, 6.557]]}}, "run_times": ["a learned potential's quench at 0.5 K/ps in LAMMPS, 4 melts to a run, 4 runs (400 atoms): 6,611 to 7,627 s each on 4 vCPUs (AMD EPYC).", "a learned potential's quench of 6 small cells in LAMMPS (79 atoms): 318 s on 4 vCPUs (AMD EPYC).", "r²SCAN-D3 relaxation, 6 runs (79 to 80 atoms): 133 to 863 s each on 16 vCPUs (AMD EPYC, Intel Xeon).", "r²SCAN-D3 single point, 6 runs (79 to 80 atoms): 10 to 23 s each on 16 vCPUs (AMD EPYC, Intel Xeon).", "HSE06 single point, 6 runs (79 to 80 atoms): 29 to 68 s each on 16 vCPUs (AMD EPYC, Intel Xeon)."]}